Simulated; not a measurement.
{"formula": "Ra2B2O5", "space_group": "P-1", "property": "elastic stiffness", "method": {"name": "r²SCAN, from the stresses under strains of about 1% with the atoms relaxed, at 0 K", "program": "dft", "known_error": "In our tests of r²SCAN on semiconductors and insulators without moments, the bulk modulus was typically 6% from the measured one (167 crystals), and the shear modulus 4%, mostly too high (57)."}, "notes": ["The constants are the independent ones, in Voigt's notation, with x along a and y in the plane of a and b.", "The first three moduli are a polycrystal's, as Hill's means of Reuss's and Voigt's bounds, and they give the sound speeds and the Debye temperature. The hydrostatic bulk modulus is a single crystal's, in the limit of zero pressure. The minimum conductivity is Cahill's estimate of what vibrations alone would carry in the same solid fully disordered, at high temperature, and isn't the crystal's.", "An elastically stable crystal can still have unstable vibrations.", "The values leave out spin–orbit coupling.", "The remaining notes are on the crystal's structure and ground state.", "Nearly all the compounds of Ra from which the hull is built are copies of like elements' compounds, so a missing competing phase is likelier than usual.", "The gap in r²SCAN is typically 20 to 30% too narrow, by our tests."], "caution": "Some of these results are doubtful; see the notes after them.", "structure": {"cell": {"a": 4.553, "b": 6.473, "c": 10.43, "alpha": 78.38, "beta": 88.46, "gamma": 86.89}, "sites": [["Ra", "2i", 0.22, 0.1871, 0.0707], ["Ra", "2i", 0.259, 0.7193, 0.5838], ["B", "2i", 0.3083, 0.6197, 0.2094], ["B", "2i", 0.332, 0.1421, 0.6899], ["O", "2i", 0.2015, 0.4258, 0.2546], ["O", "2i", 0.223, 0.1541, 0.5679], ["O", "2i", 0.2827, 0.7317, 0.0855], ["O", "2i", 0.2838, 0.9843, 0.7936], ["O", "2i", 0.472, 0.6936, 0.3055]], "relaxed_in": "r²SCAN", "starting_structure": "a guess, made by putting other elements into another crystal's structure, with its cell estimated from like compounds, by learned potentials and a fit to DFT's volumes"}, "values": {"bulk_modulus_GPa": 49.9, "shear_modulus_GPa": 16.7, "young_modulus_GPa": 45.1, "poisson_ratio": 0.35, "elastically_stable": true, "elastic_constants_GPa": {"C11": 98.2, "C12": 50.2, "C13": 62.4, "C22": 55.2, "C23": 41.1, "C33": 93.7, "C44": 22.6, "C55": 27.3, "C66": 26.2, "C14": -1.1, "C15": 2.4, "C16": 9.4, "C24": -3.8, "C25": -1.0, "C26": 14.5, "C34": -25.2, "C35": 5.7, "C36": 5.1, "C45": 4.3, "C46": 5.1, "C56": 3.5}, "density_g_per_cm3": 6.12, "hydrostatic_bulk_modulus_GPa": 38.1, "bulk_modulus_bounds_GPa": [38.1, 61.6], "shear_modulus_bounds_GPa": [12.0, 21.4], "universal_anisotropy_index": 4.6, "bulk_over_shear_modulus": 2.98, "young_moduli_along_x_y_z_GPa": [32.2, 23.5, 23.0], "linear_compressibilities_along_x_y_z_per_TPa": [-6.43, 19.4, 13.2], "longitudinal_sound_speed_km_per_s": 3.43, "transverse_sound_speed_km_per_s": 1.65, "mean_sound_speed_km_per_s": 1.86, "debye_temperature_K": 217, "minimum_lattice_thermal_conductivity_W_per_m_K": 0.57}, "ground_state": {"method": "r²SCAN", "program": "dft", "energy_above_hull_meV_per_atom": 0, "magnetic_order": "none"}, "notes_on_the_results": {"notes": ["The crystal is so anisotropic that its polycrystal's moduli are only a rough guide."]}, "run_times": {"this_property": ["r²SCAN relaxation in a fixed cell for the elastic constants, 13 runs (18 atoms, 80 k-points): from 37 s (6 steps) to 4.6 min (12 steps) on 16 vCPUs, summing to 27 min."]}}